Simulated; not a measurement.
{"series": "Pairs of Ba on a site of Hf with a defect on a site of O in monoclinic HfO2, at the charge 0", "what_changes": "the partner", "about": "These values are gathered from the members' own records, and the series may have further members that aren't given here. A pair of members is compared in the methods that have both. The methods disagree on it if two put it in opposite orders, each by more than any stated margin, and it's otherwise too close to tell if one is within that margin. Signs are counted likewise. A percentage is null where the mean size is within the margin. Agreement between methods doesn't show that they're right.", "quantities": [{"quantity": "the relaxation volume, in Å³", "methods_and_checks": ["Plane-wave PAW DFT, from supercells' stresses, with each method on its own lattice. Against measurements, and as a share of their mean size, HSE06 missed the volumes of 12 dopants in Si, Ge, GaAs and diamond by 20% on average, the pressure shifts of 16 levels in Si, Ge, GaAs and InP by 19%, and the traceless dipoles of 6 defects in Si and diamond by 26%, with every clear sign right. Most of those levels' shifts are largely the band's own. No other host was checked, and so no oxide or nitride."], "members": [{"member": "S on a site of O", "HSE06": 20.0, "DD-r²SCAN": 19.8, "r²SCAN": 20.4}, {"member": "a vacancy of O", "HSE06": 9.3, "DD-r²SCAN": 7.9, "r²SCAN": 8.2}], "agreement": {"margin": 0.7, "all methods": {"on_each_member's_sign": {"agree": 2, "disagree": 0}, "on_each_pair's_order": {"agree": 1, "disagree": 0}}, "DD-r²SCAN against HSE06": {"on_each_member's_sign": {"agree": 2, "disagree": 0}, "on_each_pair's_order": {"agree": 1, "disagree": 0}, "mean_difference": -0.8, "mean_absolute_difference_as_percent_of_the_mean_size": 5.5, "mean_absolute_difference_in_changes_between_members_as_percent_of_their_mean_size": 11.2}, "r²SCAN against HSE06": {"on_each_member's_sign": {"agree": 2, "disagree": 0}, "on_each_pair's_order": {"agree": 1, "disagree": 0}, "mean_difference": -0.35, "mean_absolute_difference_as_percent_of_the_mean_size": 5.1, "mean_absolute_difference_in_changes_between_members_as_percent_of_their_mean_size": 14.0}}}]}